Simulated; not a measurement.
{"material": "Fm-3m Pd(111) on Pnma GeS(100)", "family": "metals on semiconductors and insulators", "design": {"substrate": "GeS", "film": "Pd", "fit": 1}, "method": "One abrupt interface between two stoichiometric slabs in vacuum, at 0 K, with the film strained to the substrate. Indices are on the axes of each space group's standard setting. Each crystal was relaxed beforehand in r²SCAN+rVV10 in VASP. The learned potential PET-MAD ranked its faces and endings, and with D3 chose the arrangement, and but for magnetic metals and some other magnets set the film's thinning and inner displacements and each slab's far face, which DFT holds as they are. r²SCAN+rVV10 in our DFT code (PAW, 480 eV, dipole correction) relaxed up to 6 Å on each side of the interface, and the same atoms of each slab alone, for up to three pairs of endings. The values are those of the pair with the highest work of separation less the cost of its two cuts, which is the potential's less what the bare slabs gain in DFT. Band edges are those of the unstrained bulk crystals in HSE06, plus any spin–orbit shift from r²SCAN in VASP, lined up by the atoms' potentials in each slab's middle, and followed to the interface along any field there.", "check_against_measurements": {"summary": "The barriers were compared with published measurements on 249 pairs, whatever face was measured and with a pair's two barriers related by its measured gap, and were 0.45 eV off for electrons and 0.53 for holes (root mean square), with the largest misses on wide gaps. Their differences between two substrates under one metal beat predicting none, though for electrons only narrowly without the gaps of over 5 eV, but those between two metals on one substrate didn't: they were 0.44 eV off against 0.38, though 70% of those measured at 0.2 eV or more had the right sign. The works were compared with those of 62 pairs, mostly from liquid drops on ceramics or glass and then raised by 28% (the median by which the solid metals' calculated surface energies exceed their liquids' measured surface tensions), and were 0.76 J/m² too high on average, most of all on nitrides, SiC and diamond, and their differences were worse than predicting none (1.04 against 0.54 J/m²). The dipole is unchecked. Where two metals' barriers were calculated to differ by 0.65 eV or more, the measured difference was typically a third of that, so a ranking of metals is the calculation's, and may not hold in real contacts. The 25 electron barriers that were calculated at 0.6 eV or less, with 1.5 eV or more for holes, were 0.5 eV too low on average. About a fifth of the library was added after this comparison: most of its magnets, ordered alloys and semimetals, every crystal of over 24 atoms, and those with Pr, Nd or a noble gas. Eleven electron barriers with those metals, seven of them Cr's, were then 0.77 eV off, or 0.43 without Cr on BN, which was 2.2 eV too low. Three more were stopped unfinished.", "properties": {"electron barrier": {"bar": "missed, with an error in a change of substrate of 0.63 eV, against a bar of 0.40 and 1.31 for predicting no change", "least_change_taken_as_resolved": "0.65 eV"}, "hole barrier": {"bar": "missed, with an error in a change of substrate of 0.80 eV, against a bar of 0.40 and 1.71 for predicting no change", "least_change_taken_as_resolved": "0.8 eV"}}, "failed": {"a barrier's change between two metals on one substrate": "an error of 0.44 eV, against a bar of 0.40 and 0.38 for predicting no change", "work of separation": "an error in a change of 1.04 J/m², against a bar of 0.45 and 0.54 for predicting no change"}}, "known_limit": "Against measurements of liquid metals on crystals with a gap, this method's works of separation did worse than predicting no change. They are those of ideal, clean faces, and can be many times the measured ones, above all on diamond, SiC and nitrides.", "warnings": ["Nothing tests how far the two crystals would react in time, or whether this interface could be grown. Other faces, endings or oxygen contents can give very different values."], "substrate": {"formula": "GeS", "space_group": "Pnma", "lattice_lengths_A": [10.519, 3.602, 4.409], "face": "(100)", "cells_in_the_ending": 1, "outer_planes_before_relaxing": "GeS, GeS at 2.5 Å", "on_the_relaxed_bare_face": "each element's outermost atom lies at a depth of 0.0 Å for Ge and 0.3 Å for S", "hse06_gap_eV": 1.69, "r2scan_rvv10_gap_without_spin_orbit_coupling_eV": 1.3, "spin_orbit_coupling_included": true, "bare_ionisation_energy_eV": 5.16, "bare_electron_affinity_eV": 3.47}, "film": {"formula": "Pd", "space_group": "Fm-3m", "lattice_lengths_A": [3.897, 3.897, 3.897], "face": "(111)", "cells_in_the_ending": 1, "outer_planes_before_relaxing": "Pd, Pd at 2.3 Å", "note": "The lattice lengths are the unstrained crystal's, and the bare levels the strained film's.", "bare_work_function_eV": 5.37}, "fit": "10 cells of Pd(111) on 4 of GeS(100), with [2-31] along [010], in 63.5 Å² and 140 atoms; the film is strained by +1.2% and −4.6% in the plane and +1.9% along its normal", "values": {"electron_barrier_eV": 0.83, "hole_barrier_eV": 0.85, "work_of_separation_J_per_m2": 1.78, "shortest_distance_across_A": 2.37, "interface_dipole_eV": 1.07}, "standard_errors": {}, "definitions": {"electron_barrier_eV": "The substrate's conduction edge less the Fermi level.", "hole_barrier_eV": "The Fermi level less the substrate's valence edge.", "work_of_separation_J_per_m2": "The energy to part the interface into two relaxed slabs, with the film still strained.", "shortest_distance_across_A": "The shortest distance between an atom of the substrate and one of the film.", "interface_dipole_eV": "How far joining raises the film's levels against the substrate's, from where a common vacuum level puts them."}, "search": ["the learned potential PET-MAD, with D3's dispersion, relaxed 32 placings, and has a work of separation of 1.97 J/m² for this one", "GeS ends, before relaxing and in one cell of its face, in GeS, GeS at 2.5 Å"], "other_endings": [], "bonding": "shortest distance across 2.37 Å (Pd–Ge, the film's atom first); contacts within 1.17 times their covalent radii and 0.7 Å of both atoms' shortest: Pd–Ge 15.7 per nm² at 2.37–2.93 Å, Pd–S 6.3 per nm² at 2.42–2.83 Å", "structure": {"cell_A": [[-7.204, 0.0, 0.0], [-3.602, -8.819, 0.0], [0.0, 0.0, 50.4]], "symbols": "Ge S S Ge Ge S S Ge Ge S S Ge Ge S S Ge Ge S S Ge Ge S S Ge Ge S S Ge Ge S S Ge Ge S S Ge Ge S S Ge Ge S S Ge Ge S S Ge Ge S S Ge Ge S S Ge Ge S S Ge Ge S S Ge Ge S S Ge Ge S S Ge Ge S S Ge Ge S S Ge Pd Pd Pd Pd Pd Pd Pd Pd Pd Pd Pd Pd Pd Pd Pd Pd Pd Pd Pd Pd Pd Pd Pd Pd Pd Pd Pd Pd Pd Pd Pd Pd Pd Pd Pd Pd Pd Pd Pd Pd Pd Pd Pd Pd Pd Pd Pd Pd Pd Pd Pd Pd Pd Pd Pd Pd Pd Pd Pd Pd", "substrate_atoms": 80, "positions_from_the_learned_potential_A": [[-4.5, -1.76, 6.51], [-6.3, -0.16, 6.82], [-4.5, -2.35, 8.85], [-6.3, -3.95, 9.15], [-4.5, -0.58, 11.87], [-6.3, -2.17, 12.17], [-4.5, -4.38, 14.24], [-6.3, -2.78, 14.53], [-4.5, -1.63, 17.13], [-6.3, -0.03, 17.43], [-4.5, -2.24, 19.5], [-6.3, -3.83, 19.79], [-4.5, -0.58, 22.39], [-6.3, -2.17, 22.69], [-4.5, -4.38, 24.76], [-6.3, -2.78, 25.05], [-4.52, -1.75, 27.71], [-6.31, -0.2, 28.09], [-4.52, -2.28, 30.07], [-6.28, -4.1, 30.54], [-0.9, -1.76, 6.51], [-2.7, -0.16, 6.82], [-8.1, -2.35, 8.85], [-2.7, -3.95, 9.15], [-0.9, -0.58, 11.87], [-2.7, -2.17, 12.17], [-8.1, -4.38, 14.24], [-2.7, -2.78, 14.53], [-0.9, -1.63, 17.13], [-2.7, -0.03, 17.43], [-8.1, -2.24, 19.5], [-2.7, -3.83, 19.79], [-0.9, -0.58, 22.39], [-2.7, -2.17, 22.69], [-8.1, -4.38, 24.76], [-2.7, -2.78, 25.05], [-0.88, -1.79, 27.73], [-2.69, -0.16, 27.99], [-8.1, -2.39, 30.1], [-2.76, -3.79, 30.49], [-4.5, -6.17, 6.51], [-6.3, -4.57, 6.82], [-4.5, -6.76, 8.85], [-6.3, -8.36, 9.15], [-4.5, -4.99, 11.87], [-6.3, -6.58, 12.17], [-4.5, -8.79, 14.24], [-6.3, -7.19, 14.53], [-4.5, -6.03, 17.13], [-6.3, -4.44, 17.43], [-4.5, -6.64, 19.5], [-6.3, -8.24, 19.79], [-4.5, -4.99, 22.39], [-6.3, -6.58, 22.69], [-4.5, -8.79, 24.76], [-6.3, -7.19, 25.05], [-4.49, -6.13, 27.71], [-6.29, -4.59, 28.08], [-4.48, -6.8, 30.1], [-6.29, -8.3, 30.3], [-8.11, -6.17, 6.51], [-2.7, -4.57, 6.82], [-8.1, -6.76, 8.85], [-9.9, -8.36, 9.15], [-8.1, -4.99, 11.87], [-2.7, -6.58, 12.17], [-8.1, -8.79, 14.24], [-9.91, -7.19, 14.53], [-8.1, -6.03, 17.13], [-2.7, -4.44, 17.43], [-8.1, -6.64, 19.5], [-9.91, -8.24, 19.79], [-8.1, -4.99, 22.39], [-2.7, -6.58, 22.69], [-8.1, -8.79, 24.76], [-9.91, -7.19, 25.05], [-8.11, -6.15, 27.78], [-2.72, -4.57, 28.09], [-8.1, -6.78, 30.13], [-10.0, -8.54, 30.57], [-7.32, -7.59, 43.89], [-8.36, -6.32, 41.6], [-2.19, -5.06, 39.34], [-7.53, -7.34, 37.07], [-8.53, -6.09, 34.79], [-7.06, -5.79, 32.24], [-5.88, -0.54, 43.89], [-3.32, -8.09, 41.6], [-4.35, -6.83, 39.34], [-6.09, -0.29, 37.07], [-3.51, -7.86, 34.81], [-9.17, -7.51, 32.59], [-4.79, -8.47, 43.89], [-5.84, -7.2, 41.6], [-6.87, -5.95, 39.34], [-5.01, -8.21, 37.08], [-6.03, -6.97, 34.77], [-4.51, -6.63, 32.47], [-5.52, -3.18, 43.89], [-6.56, -1.91, 41.6], [-0.39, -0.65, 39.34], [-5.73, -2.94, 37.05], [-6.71, -1.68, 34.76], [-5.21, -1.36, 32.24], [-8.04, -2.3, 43.89], [-1.87, -1.03, 41.6], [-6.51, -8.59, 39.34], [-1.04, -2.04, 37.09], [-2.03, -0.8, 34.85], [-0.56, -0.46, 32.48], [-3.35, -1.42, 43.89], [-4.4, -0.15, 41.6], [-9.03, -7.71, 39.34], [-3.57, -1.17, 37.08], [-8.19, -8.77, 34.81], [-6.67, -8.45, 32.62], [-7.68, -4.95, 43.89], [-1.51, -3.68, 41.6], [-2.55, -2.42, 39.34], [-7.89, -4.69, 37.07], [-1.7, -3.45, 34.85], [-7.41, -3.09, 32.52], [-2.99, -4.06, 43.89], [-4.04, -2.8, 41.6], [-5.07, -1.54, 39.34], [-3.21, -3.81, 37.09], [-4.23, -2.57, 34.79], [-2.71, -2.23, 32.59], [-9.84, -6.71, 43.89], [-3.68, -5.44, 41.6], [-4.71, -4.18, 39.34], [-2.84, -6.46, 37.08], [-3.87, -5.23, 34.81], [-2.34, -4.89, 32.55], [-5.16, -5.83, 43.89], [-6.2, -4.56, 41.6], [-7.23, -3.3, 39.34], [-5.38, -5.57, 37.07], [-6.41, -4.35, 34.75], [-4.86, -4.01, 32.53]], "relaxed_positions_A": [[-4.5, -1.76, 6.51], [-6.3, -0.16, 6.82], [-4.5, -2.35, 8.85], [-6.3, -3.95, 9.15], [-4.5, -0.58, 11.87], [-6.3, -2.17, 12.17], [-4.5, -4.38, 14.24], [-6.3, -2.78, 14.53], [-4.5, -1.63, 17.13], [-6.3, -0.03, 17.43], [-4.5, -2.24, 19.5], [-6.3, -3.83, 19.79], [-4.5, -0.58, 22.39], [-6.3, -2.17, 22.69], [-4.5, -4.38, 24.76], [-6.3, -2.78, 25.05], [-4.54, -1.64, 27.56], [-6.32, -0.15, 28.07], [-4.56, -2.29, 29.91], [-6.32, -3.93, 30.53], [-0.9, -1.76, 6.51], [-2.7, -0.16, 6.82], [-8.1, -2.35, 8.85], [-2.7, -3.95, 9.15], [-0.9, -0.58, 11.87], [-2.7, -2.17, 12.17], [-8.1, -4.38, 14.24], [-2.7, -2.78, 14.53], [-0.9, -1.63, 17.13], [-2.7, -0.03, 17.43], [-8.1, -2.24, 19.5], [-2.7, -3.83, 19.79], [-0.9, -0.58, 22.39], [-2.7, -2.17, 22.69], [-8.1, -4.38, 24.76], [-2.7, -2.78, 25.05], [-0.89, -1.72, 27.56], [-2.68, -0.14, 27.92], [-8.1, -2.35, 29.91], [-2.76, -3.66, 30.55], [-4.5, -6.17, 6.51], [-6.3, -4.57, 6.82], [-4.5, -6.76, 8.85], [-6.3, -8.36, 9.15], [-4.5, -4.99, 11.87], [-6.3, -6.58, 12.17], [-4.5, -8.79, 14.24], [-6.3, -7.19, 14.53], [-4.5, -6.03, 17.13], [-6.3, -4.44, 17.43], [-4.5, -6.64, 19.5], [-6.3, -8.24, 19.79], [-4.5, -4.99, 22.39], [-6.3, -6.58, 22.69], [-4.5, -8.79, 24.76], [-6.3, -7.19, 25.05], [-4.46, -6.09, 27.7], [-6.28, -4.58, 28.14], [-4.48, -6.81, 30.07], [-6.26, -8.37, 30.3], [-8.11, -6.17, 6.51], [-2.7, -4.57, 6.82], [-8.1, -6.76, 8.85], [-9.9, -8.36, 9.15], [-8.1, -4.99, 11.87], [-2.7, -6.58, 12.17], [-8.1, -8.79, 14.24], [-9.91, -7.19, 14.53], [-8.1, -6.03, 17.13], [-2.7, -4.44, 17.43], [-8.1, -6.64, 19.5], [-9.91, -8.24, 19.79], [-8.1, -4.99, 22.39], [-2.7, -6.58, 22.69], [-8.1, -8.79, 24.76], [-9.91, -7.19, 25.05], [-8.1, -6.07, 27.7], [-2.71, -4.56, 28.15], [-8.06, -6.83, 30.0], [-9.93, -8.41, 30.57], [-7.31, -7.63, 43.93], [-8.35, -6.36, 41.64], [-2.18, -5.1, 39.38], [-7.53, -7.36, 37.09], [-8.52, -6.09, 34.82], [-7.12, -5.77, 31.98], [-5.87, -0.57, 43.93], [-3.31, -8.12, 41.64], [-4.34, -6.86, 39.38], [-6.09, -0.32, 37.11], [-3.51, -7.86, 34.88], [-9.2, -7.52, 32.69], [-4.79, -8.51, 43.93], [-5.83, -7.24, 41.64], [-6.87, -5.98, 39.38], [-5.01, -8.23, 37.12], [-6.03, -6.97, 34.79], [-4.55, -6.61, 32.49], [-5.51, -3.22, 43.93], [-6.55, -1.95, 41.64], [-0.38, -0.69, 39.38], [-5.73, -2.96, 37.08], [-6.71, -1.69, 34.77], [-5.21, -1.32, 32.03], [-8.03, -2.34, 43.93], [-1.87, -1.07, 41.64], [-6.51, -8.63, 39.38], [-1.03, -2.06, 37.12], [-2.03, -0.81, 34.87], [-0.55, -0.44, 32.48], [-3.35, -1.45, 43.93], [-4.39, -0.19, 41.64], [-9.03, -7.75, 39.38], [-3.56, -1.2, 37.11], [-8.18, -8.79, 34.85], [-6.67, -8.41, 32.64], [-7.67, -4.98, 43.93], [-1.51, -3.71, 41.64], [-2.54, -2.46, 39.38], [-7.88, -4.72, 37.11], [-1.71, -3.45, 34.88], [-7.42, -3.08, 32.55], [-2.99, -4.1, 43.93], [-4.03, -2.83, 41.64], [-5.06, -1.57, 39.38], [-3.21, -3.84, 37.12], [-4.24, -2.59, 34.82], [-2.74, -2.21, 32.62], [-9.83, -6.75, 43.93], [-3.67, -5.48, 41.64], [-4.7, -4.22, 39.38], [-2.84, -6.48, 37.11], [-3.87, -5.23, 34.83], [-2.37, -4.89, 32.55], [-5.15, -5.86, 43.93], [-6.19, -4.6, 41.64], [-7.23, -3.34, 39.38], [-5.37, -5.6, 37.09], [-6.41, -4.36, 34.77], [-4.9, -4.01, 32.52]], "largest_force_eV_per_A": 0.054}, "run_times": ["structure search with the learned potential PET-MAD and D3 (140 atoms): 276 s on 16 vCPUs (AMD EPYC).", "r²SCAN+rVV10 potentials and edges of a bulk crystal in our DFT code (8 atoms): 6 s on 16 vCPUs (Intel Xeon).", "HSE06 band edges of a bulk crystal in our DFT code (8 atoms): 6 s on 16 vCPUs (AMD EPYC).", "r²SCAN+rVV10 relaxation of a slab in our DFT code, 3 runs (60 to 140 atoms): 56 to 613 s each on 16 vCPUs (Intel Xeon).", "r²SCAN+rVV10 single point of a slab in our DFT code (140 atoms): 458 s on 60 vCPUs (Intel Xeon).", "r²SCAN+rVV10 single point of a slab in our DFT code, 2 runs (60 to 80 atoms): 156 to 252 s each on 16 vCPUs (Intel Xeon)."]}